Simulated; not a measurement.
{"property": "nucleation of a metal on a surface: a small cluster, flat against heaped", "metal": "Zn", "atoms": 2, "substrate": "bare Ge(100), with buckled dimers (p(2×2))", "series": ["Zn clusters on bare Ge(100), with buckled dimers (p(2×2)), by the number of atoms", "Clusters of 2 atoms on bare Ge(100), with buckled dimers (p(2×2)), by the metal", "Clusters of 2 Zn atoms, by the substrate"], "slab": "The slab was cut from the bulk crystal, with 7 atomic layers and an H-capped back. The lowest 2 layers and their H are held. Its cell has 72 atoms. The p(2×2) buckling stands in for the real face's closely related c(4×2).", "method": "Plane-wave PAW DFT, with a dipole correction, a 2×2 k-mesh shifted off Γ and 0.03 eV of Gaussian smearing, from which the energies are extrapolated to none. r²SCAN+rVV10 (cutoff 510 eV) chose the structures. PBEsol (510 eV) and rev-vdW-DF2 (510 eV) relaxed those again wherever they give a value, with no wider search. All are on r²SCAN+rVV10's lattice. HSE06+D3(BJ) (510 eV) gives single points on r²SCAN+rVV10's structures. In the DFT code each final energy had a search for lower electronic states with collinear spins, which doesn't try every magnetic order. There is no spin–orbit, zero-point or thermal term, and no vibrations were calculated. The free atom is in each method's lowest state, which needn't be the real atom's.", "search": "The learned potentials PET-MAD-S v1.6.0 and PET-OMat-S v1.0.0 (with D3) and a third one relaxed 350 random, grown and altered starts, and any that split or came within 4.3 Å of its periodic image was dropped. r²SCAN+rVV10 at 450 eV on a 1×1 k-mesh shifted off Γ began to relax 10 of their low structures, and went on with 4, of which 1 had the full settings. A potential also chose some of the relaxations' steps, but every structure here ends on DFT's own forces (at most 0.06 eV/Å, or 0.08 in the other relaxed methods).", "definitions": "A cluster is heaped if an atom sits on top of others, or stands over 1.2 Å above one and clearly further from the slab, so an upright one counts. Any other is called flat, and can be tilted, puckered or even three-dimensional. Either may be a saddle. One under which a bond of the slab has parted counts apart, as reacted. Reactions, alloying and defects weren't searched for. But for their difference, the energies are of the lower of flat and heaped, and a positive binding is a gain.", "known_errors": "This method missed our own marks against measurements. In r²SCAN+rVV10, dimers' binding on metals had a median error of 47% (0.09 eV; always guessing the measured median gives 34%), too strong in 6 of 14, with the right sign in 10 of 11 changes over 0.1 eV. Lone atoms' binding, nearly all on metals, had a median error of 26% (0.53 eV; always guessing the measured median gives 15%), too strong in 21 of 26, with the right sign in 48 of 62 changes over 0.1 eV. Whether the flat cluster of six is the lower gave the observed wetting in 50 of 59 pairs, and wrongly said 'wets' in 9 and 'does not wet' in 0, while guessing that metals alone are wetted gets 50. No nitride, silica or passivated face was among these. A search of twice the effort from another seed, on 25 random pairs of this sort, ended over 0.1 eV lower for 8 of 129 structures and as much higher for 1 (by at most 1.2 eV, or 11% of that one's binding against free atoms). It found 6 forms that the first hadn't, and missed 3. With a denser mesh (and a metal one layer thicker) or a wider sheet, the binding per atom of 12 clusters of four against free atoms moved by at most 0.09 eV (2%). Heaped less flat moved by at most 0.11 eV (10% of its mean size), but for one case whose new search missed the lowest heap, by 2.0 eV.", "doubts": ["Some of these results are doubtful; see the notes after them."], "energies_eV": {"binding per atom, against lone adatoms": {"r²SCAN+rVV10": 0.12, "PBEsol": 0.18, "rev-vdW-DF2": 0.03, "HSE06+D3(BJ)": 0.13}, "binding of the last atom, against a lone adatom": {"r²SCAN+rVV10": 0.25, "PBEsol": 0.35, "rev-vdW-DF2": 0.05, "HSE06+D3(BJ)": 0.25}, "energy per atom over the bulk metal": {"r²SCAN+rVV10": 0.31, "PBEsol": 0.33, "rev-vdW-DF2": 0.22}, "binding per atom, against free atoms": {"r²SCAN+rVV10": 1.38, "PBEsol": 1.25, "rev-vdW-DF2": 0.88, "HSE06+D3(BJ)": 1.22}}, "agreement_on_the_sign": {"binding per atom, against lone adatoms": "too close to tell, as a value is within 0.04 eV of zero"}, "forms_not_found": {"heaped": "Of the heaped structures that r²SCAN+rVV10 followed, 1 became flat and 1 fell apart."}, "structures_in_r²SCAN+rVV10": {"surface_cell_ang": [[11.31, 0.0], [0.0, 11.31]], "flat": {"shape": "a line", "raised_atoms": 0, "distances_between_neighbours_ang": [2.39], "each_atom's_nearest_in_the_slab_ang": ["Ge 2.42", "Ge 2.50, Ge 2.63, Ge 2.82"], "heights_over_the_clean_slab's_highest_atom_but_H_ang": [0.88, 0.87], "largest_move_of_a_slab_atom_but_H_ang": 1.03, "bader_charge_e": 0.5, "atoms'_Hirshfeld_moments_muB": [0.0, 0.0], "moment_of_the_cell_muB": 0.0, "highest_filled_and_lowest_empty_level_on_the_mesh_from_the_vacuum_eV": [-4.82, -4.21], "binding_within_the_cluster_lifted_off_and_frozen_eV": -0.15, "binding_of_that_frozen_cluster_to_the_slab_eV": 2.9, "distance_to_its_periodic_image_ang": 9.2, "atoms_from_its_middle_ang": ["Zn 0.49 -1.09 0.00", "Zn -0.49 1.09 0.00"], "nearest_slab_atoms_ang": ["Ge 0.95 -3.21 -1.07", "Ge -0.12 3.28 -1.14", "Ge -2.87 0.62 -1.03", "Ge -1.21 1.60 -2.68", "Ge 1.83 -1.39 -2.58", "Ge 3.47 -0.37 -0.94"]}}, "states_in_HSE06+D3(BJ)": {"flat": {"moment_of_the_cell_muB": 0.0, "highest_filled_and_lowest_empty_level_on_the_mesh_from_the_vacuum_eV": [-4.85, -3.95]}, "clean slab": {"band_edges_from_the_vacuum_on_a_2x2_mesh_through_Gamma_eV": [-5.05, -4.41]}}, "lone_adatom": {"binding_against_the_free_atom_eV": {"r²SCAN+rVV10": 1.25, "PBEsol": 1.07, "rev-vdW-DF2": 0.86, "HSE06+D3(BJ)": 1.09}, "in_r²SCAN+rVV10": {"each_atom's_nearest_in_the_slab_ang": ["Ge 2.48, Ge 2.57"], "heights_over_the_clean_slab's_highest_atom_but_H_ang": [0.46], "largest_move_of_a_slab_atom_but_H_ang": 0.73, "bader_charge_e": 0.32, "atoms'_Hirshfeld_moments_muB": [0.0], "moment_of_the_cell_muB": 0.0, "highest_filled_and_lowest_empty_level_on_the_mesh_from_the_vacuum_eV": [-4.84, -4.33]}}, "free_atom's_unpaired_electrons": {"r²SCAN+rVV10": 0.0, "PBEsol": 0.0, "rev-vdW-DF2": 0.0, "HSE06+D3(BJ)": 0.0}, "bulk_metal_cohesive_energy_eV": {"r²SCAN+rVV10": 1.69, "PBEsol": 1.58, "rev-vdW-DF2": 1.1}, "clean_slab_in_r²SCAN+rVV10": {"band_edges_from_the_vacuum_on_a_2x2_mesh_through_Gamma_eV": [-4.95, -4.65]}, "notes_on_the_results": {"doubts": ["Under the flat cluster, a slab atom over 4.5 Å away moved by 1.0 Å, so its energy may include a change of the surface itself."]}, "run_times": ["relaxations with a learned potential, and not DFT, 6 runs (73 to 74 atoms): 1 to 9 s each on one shared H100.", "search for a cluster's structures on the learned potential PET-MAD-S v1.6.0, 2 runs (73 to 74 atoms): 152 to 441 s each on 8 vCPUs (AMD EPYC, Intel Xeon).", "search for a cluster's structures on the learned potential PET-OMat-S v1.0.0, 2 runs (73 to 74 atoms): 143 to 273 s each on 8 vCPUs (Intel Xeon).", "r²SCAN+rVV10 points of a first look at a cluster, in the DFT code, 8 runs (73 to 74 atoms): 9 to 18 s each on one H100.", "r²SCAN+rVV10 points of a first look at a cluster (first steps chosen on PET-MAD-S v1.6.0, corrected to them), in the DFT code, 6 runs (73 to 74 atoms): 17 to 26 s each on one H100.", "r²SCAN+rVV10 points of a first look at a cluster (first steps chosen on PET-OMat-S v1.0.0, corrected to them), in the DFT code, 4 runs (73 to 74 atoms): 15 to 31 s each on one H100.", "r²SCAN+rVV10 points that relax a cluster (first steps chosen on PET-OMat-S v1.0.0, corrected to them), in the DFT code, 3 runs (74 atoms): 17 to 27 s each on one H100.", "r²SCAN+rVV10 points that relax a cluster (first steps chosen on PET-MAD-S v1.6.0, corrected to them), in the DFT code, 3 runs (73 to 74 atoms): 18 to 56 s each on one H100.", "r²SCAN+rVV10 points that relax a cluster, with the search for lower states (first steps chosen on PET-OMat-S v1.0.0, corrected to them), in the DFT code (74 atoms): 28 s on one H100.", "PBEsol points that relax a cluster, with the search for lower states (first steps chosen on PET-OMat-S v1.0.0, corrected to them), in the DFT code (74 atoms): 23 s on one H100.", "rev-vdW-DF2 points that relax a cluster, with the search for lower states (first steps chosen on PET-OMat-S v1.0.0, corrected to them), in the DFT code (74 atoms): 24 s on one H100.", "HSE06+D3(BJ) single point of a cluster on its slab, with the search for lower states, in the DFT code, 2 runs (73 to 74 atoms): 43 to 44 s each on one H100.", "r²SCAN+rVV10 single points of a cluster lifted off its slab, with the search for lower states, in the DFT code (2 atoms): 10 s on one H100.", "r²SCAN+rVV10 relaxation of a clean slab (72 atoms): 172 s on 16 vCPUs (AMD EPYC).", "test of whether clusters break a slab's bonds, on the learned potential PET-MAD-S v1.6.0 (76 atoms): 146 s on 4 vCPUs (AMD EPYC).", "test of whether clusters break a slab's bonds, on the learned potential PET-OMat-S v1.0.0 (76 atoms): 72 s on 4 vCPUs (Intel Xeon).", "drawing of a cluster's random starts, 14 runs (73 to 78 atoms): 3 to 4 s each on 4 vCPUs (AMD EPYC).", "r²SCAN+rVV10 points that relax a cluster, in the DFT code (73 atoms): 9 s on one H100.", "r²SCAN+rVV10 points that relax a cluster, with the search for lower states, in the DFT code (73 atoms): 27 s on one H100.", "r²SCAN+rVV10 points that relax a cluster, with the search for lower states (first steps chosen on PET-MAD-S v1.6.0, corrected to them), in the DFT code (73 atoms): 27 s on one H100.", "PBEsol relaxation of a clean slab, 2 runs (72 atoms): 30 to 645 s each on 16 vCPUs (AMD EPYC, Intel Xeon).", "PBEsol points that relax a cluster, with the search for lower states (first steps chosen on PET-MAD-S v1.6.0, corrected to them), in the DFT code (73 atoms): 26 s on one H100.", "rev-vdW-DF2 relaxation of a clean slab, 2 runs (72 atoms): 38 to 236 s each on 16 vCPUs (AMD EPYC).", "rev-vdW-DF2 points that relax a cluster, with the search for lower states (first steps chosen on PET-MAD-S v1.6.0, corrected to them), in the DFT code (73 atoms): 22 s on one H100.", "r²SCAN+rVV10 single point of a clean slab, with the search for lower states, in the DFT code (72 atoms): 139 s on 16 vCPUs (AMD EPYC).", "r²SCAN+rVV10 states of a free atom in the DFT code (1 atoms): 29 s on 8 vCPUs (AMD EPYC).", "r²SCAN+rVV10 relaxation of a bulk metal in the DFT code (2 atoms): 12 s on 8 vCPUs (AMD EPYC).", "r²SCAN+rVV10 single point of a clean slab, for its band edges, in the DFT code (72 atoms): 9 s on one H200.", "PBEsol single point of a clean slab, with the search for lower states, in the DFT code (72 atoms): 320 s on 16 vCPUs (Intel Xeon).", "PBEsol states of a free atom in the DFT code (1 atoms): 13 s on 8 vCPUs (AMD EPYC).", "PBEsol relaxation of a bulk metal in the DFT code (2 atoms): 9 s on 8 vCPUs (AMD EPYC).", "rev-vdW-DF2 single point of a clean slab, with the search for lower states, in the DFT code (72 atoms): 114 s on 16 vCPUs (AMD EPYC).", "rev-vdW-DF2 states of a free atom in the DFT code (1 atoms): 20 s on 8 vCPUs (AMD EPYC).", "rev-vdW-DF2 relaxation of a bulk metal in the DFT code (2 atoms): 12 s on 8 vCPUs (AMD EPYC).", "HSE06+D3(BJ) single point of a clean slab, with the search for lower states, in the DFT code (72 atoms): 42 s on one H200.", "HSE06+D3(BJ) states of a free atom in the DFT code (1 atoms): 50 s on 8 vCPUs (AMD EPYC).", "HSE06+D3(BJ) single point of a clean slab, for its band edges, in the DFT code (72 atoms): 19 s on one H200."]}